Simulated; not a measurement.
{"material": "amorphous Al₅₇Si₄₃ oxynitride with 26% N", "family": "silicate, aluminate and oxynitride glasses", "design": {"Al": 57, "Mg": 0, "Sr": 0, "La": 0, "Y": 0, "Sc": 0, "Ta": 0, "Ti": 0, "nitrogen": 26}, "nominal_atomic_percent": {"Al": 22.64, "Si": 17.08, "O": 44.61, "N": 15.67}, "method": "One small cell of this glass, which a learned potential quenched from the melt. r²SCAN in the DFT code relaxed the atoms without spin, in a cell whose volume the potential had set, and HSE06 was run on the result. A gap lies between a cell's highest filled and lowest empty levels at Γ, so tail and defect states count. The formation energy is from the elements' crystals and O₂ and N₂ molecules, with no correction. The quench is many orders of magnitude faster than any real melt's, and the glass has no hydrogen or pores, so a deposited film may be denser or lighter. This composition may crystallise, unmix or lose nitrogen when it is really melted.", "check_against_measurements": "None of these values has been checked against measurements.", "atoms_in_the_cell": {"Al": 19, "N": 13, "O": 37, "Si": 14}, "shows_crystalline_order": false, "formation_energy_ev_per_atom": -2.476, "r2scan_gap_ev": 3.39, "hse06_gap_ev": 4.309, "relaxation": {"converged": true, "steps": 6, "energy_change_ev": -0.102, "largest_force_left_ev_per_angstrom": 0.028}, "structure_from_the_learned_potential": {"cubic_cell_side_angstrom": 10.0, "positions_angstrom": {"Al": [[3.477, 7.102, 0.273], [6.73, 2.592, 4.633], [2.757, 9.817, 1.302], [9.922, 9.304, 1.593], [1.682, 1.337, 6.449], [3.324, 6.516, 5.914], [1.601, 5.681, 1.264], [4.088, 6.194, 3.459], [5.677, 4.701, 6.207], [4.33, 9.723, 6.367], [2.749, 1.926, 9.083], [9.695, 2.765, 8.623], [8.475, 4.553, 4.234], [6.983, 0.533, 8.455], [6.53, 5.919, 9.185], [4.3, 4.378, 0.992], [0.741, 5.891, 8.147], [2.516, 9.13, 3.984], [6.789, 4.572, 1.94]], "N": [[2.145, 5.908, 9.386], [8.453, 9.335, 7.423], [7.821, 3.215, 2.924], [7.469, 5.813, 0.735], [4.706, 5.883, 9.727], [0.135, 4.25, 7.682], [3.104, 8.784, 9.845], [2.188, 3.069, 5.958], [2.558, 1.531, 0.863], [5.307, 6.158, 5.101], [8.406, 8.361, 1.949], [3.819, 3.475, 9.104], [7.753, 6.033, 3.392]], "O": [[3.807, 9.537, 2.712], [8.799, 0.8, 1.886], [7.35, 7.934, 5.384], [3.072, 2.472, 3.397], [3.009, 6.635, 1.92], [4.029, 5.301, 7.103], [7.021, 9.854, 0.036], [5.081, 4.954, 2.474], [0.542, 2.631, 2.489], [6.859, 7.01, 7.878], [2.662, 0.152, 5.424], [3.123, 4.979, 4.407], [7.47, 1.243, 5.447], [6.263, 4.371, 8.074], [0.051, 4.489, 4.872], [2.501, 4.14, 1.522], [3.042, 7.521, 4.429], [9.631, 7.16, 8.49], [1.636, 5.908, 6.516], [7.254, 4.086, 5.456], [1.407, 9.332, 2.517], [3.336, 0.572, 7.82], [3.589, 8.132, 7.081], [5.187, 9.832, 4.869], [0.043, 6.193, 1.763], [1.233, 9.031, 7.652], [6.357, 0.255, 2.561], [5.958, 9.446, 7.288], [8.385, 1.745, 7.885], [5.665, 7.782, 3.173], [9.123, 2.897, 0.305], [0.087, 0.976, 5.844], [1.201, 1.824, 8.245], [4.962, 3.139, 5.204], [5.768, 1.745, 8.489], [0.048, 9.424, 9.865], [5.89, 3.467, 0.62]], "Si": [[7.498, 9.727, 1.539], [3.327, 3.392, 4.741], [2.758, 9.016, 8.228], [8.648, 0.873, 6.466], [2.115, 2.606, 2.07], [9.804, 8.743, 8.424], [5.29, 9.376, 3.365], [5.548, 3.19, 9.008], [8.438, 6.653, 1.847], [7.118, 8.284, 6.963], [3.549, 5.119, 8.653], [9.03, 2.471, 1.865], [0.978, 4.317, 6.186], [6.589, 6.924, 4.329]]}}, "structure_relaxed_by_dft": {"cubic_cell_side_angstrom": 10.0, "positions_angstrom": {"Al": [[3.475, 7.093, 0.249], [6.762, 2.621, 4.649], [2.768, 9.811, 1.293], [9.921, 9.314, 1.598], [1.698, 1.344, 6.467], [3.294, 6.504, 5.914], [1.6, 5.674, 1.25], [4.072, 6.175, 3.455], [5.693, 4.728, 6.216], [4.317, 9.697, 6.362], [2.745, 1.933, 9.089], [9.685, 2.78, 8.632], [8.495, 4.581, 4.249], [6.975, 0.52, 8.456], [6.546, 5.918, 9.182], [4.303, 4.383, 0.98], [0.715, 5.884, 8.137], [2.503, 9.117, 3.976], [6.793, 4.596, 1.951]], "N": [[2.143, 5.896, 9.365], [8.443, 9.332, 7.437], [7.836, 3.237, 2.943], [7.488, 5.797, 0.726], [4.714, 5.876, 9.723], [0.107, 4.247, 7.662], [3.107, 8.779, 9.839], [2.198, 3.074, 5.969], [2.567, 1.532, 0.868], [5.303, 6.157, 5.083], [8.41, 8.356, 1.921], [3.814, 3.476, 9.106], [7.736, 6.024, 3.373]], "O": [[3.811, 9.527, 2.716], [8.799, 0.804, 1.88], [7.344, 7.938, 5.372], [3.086, 2.476, 3.401], [3.014, 6.625, 1.901], [4.029, 5.304, 7.098], [7.017, 9.865, 0.044], [5.077, 4.955, 2.468], [0.555, 2.608, 2.519], [6.836, 6.998, 7.845], [2.661, 0.151, 5.412], [3.11, 4.973, 4.409], [7.493, 1.264, 5.449], [6.267, 4.354, 8.081], [0.077, 4.478, 4.849], [2.494, 4.13, 1.515], [3.044, 7.516, 4.429], [9.615, 7.149, 8.53], [1.618, 5.91, 6.505], [7.265, 4.117, 5.465], [1.414, 9.336, 2.504], [3.318, 0.568, 7.806], [3.567, 8.129, 7.08], [5.179, 9.824, 4.868], [0.046, 6.187, 1.744], [1.217, 9.012, 7.67], [6.35, 0.262, 2.554], [5.95, 9.439, 7.284], [8.38, 1.745, 7.896], [5.682, 7.794, 3.17], [9.157, 2.918, 0.335], [0.095, 1.012, 5.86], [1.194, 1.824, 8.268], [4.975, 3.151, 5.188], [5.754, 1.736, 8.493], [0.04, 9.428, 9.877], [5.881, 3.471, 0.621]], "Si": [[7.502, 9.727, 1.54], [3.331, 3.392, 4.751], [2.743, 9.012, 8.227], [8.662, 0.879, 6.488], [2.127, 2.604, 2.081], [9.792, 8.73, 8.447], [5.294, 9.373, 3.371], [5.546, 3.189, 9.019], [8.444, 6.648, 1.832], [7.117, 8.282, 6.949], [3.557, 5.122, 8.65], [9.043, 2.477, 1.888], [0.975, 4.318, 6.184], [6.591, 6.922, 4.318]]}}, "run_times": ["a learned potential's quench at 7 K/ps in LAMMPS, 4 melts to a run, 4 runs (398 to 403 atoms): 3,662 to 4,391 s each on 4 vCPUs (AMD EPYC, Intel Xeon).", "a learned potential's quench of 6 small cells in LAMMPS (78 atoms): 215 s on 4 vCPUs (AMD EPYC).", "r²SCAN relaxation, 6 runs (78 to 83 atoms): 27 to 46 s each on 16 vCPUs (AMD EPYC, Intel Xeon).", "r²SCAN single point, 6 runs (78 to 83 atoms): 6 to 13 s each on 16 vCPUs (AMD EPYC, Intel Xeon).", "HSE06 single point, 6 runs (78 to 83 atoms): 16 to 32 s each on 16 vCPUs (AMD EPYC, Intel Xeon)."]}